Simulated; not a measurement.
{"series": "Adsorption of the hydrogen halides on hydroxylated anatase TiO₂(001), with 4.7 terminal OH per nm²", "what_changes": "the halogen", "about": "These values are gathered from the members' own records, and the series may have further members that aren't given here. A pair of members is compared in the methods that have both. The methods disagree on it if two put it in opposite orders, each by more than any stated margin, and it's otherwise too close to tell if one is within that margin. Signs are counted likewise. A percentage is null where the mean size is within the margin. Agreement between methods doesn't show that they're right.", "quantities": [{"quantity": "adsorption energy, in eV", "methods_and_checks": ["Plane-wave PAW DFT, with one adsorbate in a periodic slab's cell. A learned potential proposed the poses, r²SCAN+rVV10 relaxed the best, and the other functionals took its lowest structure, which they relaxed again on metals and left as it was elsewhere, so another form may be lower in them. Each value is for the lowest structure found in which the adsorbate stays whole, counted from the clean slab and the free adsorbate, and is negative for binding. A member that reacted in every start, or in effect in its lowest structure, is missing. Reactions weren't searched for and no barrier was calculated, so a member with no remark on a lower product may be only metastable too. Members can also differ in their cell, as each one's coverage shows, and unlike surfaces in their slab's thickness and in how fully they're ended."], "members": [{"member": "HF", "note": "0.8 per nm²; hydrogen-bonded; the search also met a lower product of a reaction, at -1.16 eV in r²SCAN+rVV10; its class is unchecked against measurements", "r²SCAN+rVV10": -0.69, "rev-vdW-DF2": -0.64, "RPBE-D3": -0.57, "HSE06-D3": -0.67, "ωB97M-V": -0.6}, {"member": "HCl", "note": "0.8 per nm²; hydrogen-bonded; its class is unchecked against measurements", "r²SCAN+rVV10": -0.53, "rev-vdW-DF2": -0.49, "RPBE-D3": -0.47, "HSE06-D3": -0.54, "ωB97M-V": -0.38}, {"member": "HBr", "note": "0.8 per nm²; hydrogen-bonded; the search also met a lower product of a reaction, at -0.62 eV in r²SCAN+rVV10; its class is unchecked against measurements", "r²SCAN+rVV10": -0.42, "rev-vdW-DF2": -0.4, "RPBE-D3": -0.43, "HSE06-D3": -0.46, "ωB97M-V": -0.32}, {"member": "HI", "note": "0.8 per nm²; hydrogen-bonded; the search also met a lower product of a reaction, at -0.91 eV in r²SCAN+rVV10; its class is unchecked against measurements", "r²SCAN+rVV10": -0.36, "rev-vdW-DF2": -0.34, "RPBE-D3": -0.39, "HSE06-D3": -0.45, "ωB97M-V": -0.29}], "agreement": {"margin": 0.05, "all methods": {"on_each_member's_sign": {"agree": 4, "disagree": 0}, "on_each_pair's_order": {"agree": 4, "disagree": 0, "too_close_to_tell": 2}}, "rev-vdW-DF2 against r²SCAN+rVV10": {"on_each_member's_sign": {"agree": 4, "disagree": 0}, "on_each_pair's_order": {"agree": 6, "disagree": 0}, "mean_difference": 0.0325, "mean_absolute_difference_as_percent_of_the_mean_size": 6.5, "mean_absolute_difference_in_changes_between_members_as_percent_of_their_mean_size": 10.0}, "RPBE-D3 against r²SCAN+rVV10": {"on_each_member's_sign": {"agree": 4, "disagree": 0}, "on_each_pair's_order": {"agree": 4, "disagree": 0, "too_close_to_tell": 2}, "mean_difference": 0.035, "mean_absolute_difference_as_percent_of_the_mean_size": 11.0, "mean_absolute_difference_in_changes_between_members_as_percent_of_their_mean_size": 47.3}, "HSE06-D3 against r²SCAN+rVV10": {"on_each_member's_sign": {"agree": 4, "disagree": 0}, "on_each_pair's_order": {"agree": 5, "disagree": 0, "too_close_to_tell": 1}, "mean_difference": -0.03, "mean_absolute_difference_as_percent_of_the_mean_size": 8.0, "mean_absolute_difference_in_changes_between_members_as_percent_of_their_mean_size": 32.7}, "ωB97M-V against r²SCAN+rVV10": {"on_each_member's_sign": {"agree": 4, "disagree": 0}, "on_each_pair's_order": {"agree": 5, "disagree": 0, "too_close_to_tell": 1}, "mean_difference": 0.102, "mean_absolute_difference_as_percent_of_the_mean_size": 20.5, "mean_absolute_difference_in_changes_between_members_as_percent_of_their_mean_size": 22.7}}}]}